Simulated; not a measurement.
{"property": "how strain changes a point defect's energies", "host": "silicon", "formula": "Si", "defect": "Au on a site of Si paired with an interstitial vanadium", "symbol": "Au_Si–V_i", "method": "Plane-wave PAW DFT, in a supercell of 256 sites with one k-point away from Γ, Gaussian smearing of 0.01 eV and no symmetry, at 0 K and without vibrations, dispersion or spin–orbit coupling. Each charge starts from its own lowest site, structure and spin, which a search of many sites, rebonded shapes and random moves had found in r²SCAN and HSE06, without strain and with an older build. Other low shapes or spins were tried again here, and any that came lower was taken. HSE06 relaxed the atoms to 0.005 eV/Å without strain, and to 0.01 at each strain of the series. DD-r²SCAN and r²SCAN each moved the atoms again, without strain. Each method has its own lattice and elastic constants, and its cutoff's middle is 390 eV in HSE06, 450 eV in DD-r²SCAN and 450 eV in r²SCAN. DD-r²SCAN is a dielectric-dependent global hybrid on r²SCAN, whose 8.5% of exact exchange is the inverse of r²SCAN's optical permittivity. G₀W₀ gives only the slope of the host's gap, on r²SCAN's orbitals and lattice and among 6×6×6 k-points, and warned that its gap or screening isn't converged. Each relaxed cell was searched for lower electronic states, with an open shell's net spin held. A strained one starts from the unstrained structure and magnetic order, so another form may come lower under strain. Dipoles come from the stress less the perfect supercell's, averaged over the defect's own symmetry. Charged formation energies have Kumagai and Oba's correction, with r²SCAN's static permittivity and its slope in the strain. Their dipoles take the band edge's own slope, in place of the program's estimated offset.", "known_error": "Against measurements, and as a share of their mean size, HSE06 missed the volumes of 12 dopants in Si, Ge, GaAs and diamond by 20% on average, the pressure shifts of 16 levels in Si, Ge, GaAs and InP by 19%, and the traceless dipoles of 6 defects in Si and diamond by 26%, with every clear sign right. Most of those levels' shifts are largely the band's own. No other host was checked, and so no oxide or nitride.", "definitions": "Strain and stress are positive in tension. The conventional cell's a lies along x and its b in the plane of x and y, and tensors are listed as xx, yy, zz, yz, xz and xy. The elastic dipole is minus the formation energy's slope in the strain, with the atoms' chemical potentials fixed. The relaxation volume is that energy's slope in the pressure, where 1 Å³ is 6.24 meV/GPa. It's the crystal's change of volume at a fixed number of sites. An atom's listed neighbours are only its nearest, and may leave out bonds that are over about a tenth longer. A charged defect's values depend on where its electrons go, and have the Fermi level tied to the valence band's top unless they name the conduction band. Where a strain splits either edge, dipoles and slopes take its mean, while the series takes the highest valence state and the lowest conduction one. Under biaxial strain the crystal is a film on the named plane with a free face, and under uniaxial stress a bar along the named direction with free sides, both by linear elasticity. Slopes are for the printed orientation under each equivalent plane or direction. The series takes at each sign the one that lowers the energy most, as if the defect could turn. Each charge is oriented and turned by itself, so the difference of two charges' printed slopes needn't be a level's.", "notes": ["At the charge +1: Another spin lay close in the search, so the spin is uncertain.", "At the charge 0: Another spin lay close in the search, so the spin is uncertain.", "By the search it can also take the charge +2, at which it wasn't strained."], "host_crystal": {"space_group": "Fd-3m", "a_b_c_Å": {"HSE06": [5.439, 5.439, 5.439], "DD-r²SCAN": [5.438, 5.438, 5.438], "r²SCAN": [5.444, 5.444, 5.444]}, "volume_per_atom_Å3": {"HSE06": 20.11, "DD-r²SCAN": 20.1, "r²SCAN": 20.17}, "bulk_modulus_GPa": {"HSE06": 98, "DD-r²SCAN": 99, "r²SCAN": 97}, "elastic_constants_in_HSE06_GPa": {"C11": 169, "C12": 63, "C44": 81}, "band_gap_eV": {"HSE06": 1.14, "DD-r²SCAN": 1.13, "r²SCAN": 0.77}, "gap_under_pressure_meV_per_GPa": {"HSE06": -17.8, "DD-r²SCAN": -17.0, "r²SCAN": -17.7, "G₀W₀": -15.4}, "dipole_to_add_per_unit_charge_for_the_conduction_band_in_HSE06_eV": [-1.7, -1.7, -1.7, 0.0, 0.0, 0.0]}, "states": [{"charge": 1, "net_spin_μB": 1, "structure_in_HSE06": {"point_group_within_0.04_Å": "mm2", "in_words": "One V lies between the sites, with 4 Si at 2.43 to 2.47 Å, 5 Si at 2.75 to 2.76 Å and 1 Au at 2.75 Å. One Au has 4 Si at 2.40 to 2.46 Å and 1 V at 2.75 Å, and lies on a site of Si, which in the perfect crystal has 4 neighbours at a mean 2.35 Å. The largest moments, in μB, are 2.04 on V, -0.29 on Au, -0.16 on Si and -0.16 on Si.", "nearest_atoms_Å": ["V 1.38 0.00 0.00", "Au -1.38 0.00 0.00", "Si -2.84 1.34 -1.34", "Si -2.84 -1.34 1.34", "Si 0.02 1.43 1.43", "Si 0.02 -1.43 -1.43", "Si 2.80 1.42 -1.42", "Si 2.80 -1.42 1.42", "Si 4.12 0.00 0.00", "Si 1.39 -0.01 -2.76", "Si 1.39 -2.76 -0.01", "Si 1.39 2.76 0.01", "Si 1.39 0.01 2.76"]}, "Bader_charges_and_volumes_in_HSE06": "V +0.97 e and 11.4 Å³; Au -1.16 e and 27.8 Å³", "elastic_dipole_eV": {"HSE06": [12.1, 3.7, 3.7, 0.0, 0.0, 0.0], "DD-r²SCAN": [11.8, 3.5, 3.5, 0.0, 0.0, 0.0], "r²SCAN": [11.3, 3.0, 3.0, -0.1, 0.0, 0.0]}, "relaxation_volume_Å3": {"HSE06": 10.6, "DD-r²SCAN": 10.1, "r²SCAN": 9.5}, "relaxation_volume_with_the_Fermi_level_at_the_conduction_band_Å3": {"HSE06": 7.7, "DD-r²SCAN": 7.4, "r²SCAN": 6.7}, "slopes_of_the_formation_energy": {"meV_per_%_of_biaxial_strain": {"(0 0 1), (0 1 0)": {"HSE06": -130, "DD-r²SCAN": -127, "r²SCAN": -121}, "(1 0 0)": {"HSE06": 16, "DD-r²SCAN": 17, "r²SCAN": 22}}, "meV_per_%_of_strain_under_uniaxial_stress": {"[1 1 0], [1 -1 0], [1 0 -1], [1 0 1]": {"HSE06": -61, "DD-r²SCAN": -59, "r²SCAN": -57}, "[0 1 1], [0 1 -1]": {"HSE06": 8, "DD-r²SCAN": 8, "r²SCAN": 11}}}}, {"charge": 0, "net_spin_μB": 2, "structure_in_HSE06": {"point_group_within_0.04_Å": "m", "in_words": "One V lies between the sites, with 3 Si at 2.42 to 2.51 Å, 1 Au at 2.60 Å and 6 Si at 2.71 to 2.76 Å. One Au has 4 Si at 2.33 to 2.45 Å and 1 V at 2.60 Å, and lies 0.23 Å from a site of Si, which in the perfect crystal has 4 neighbours at a mean 2.35 Å. The largest moments, in μB, are 2.15 on V, -0.13 on Au and -0.10 on Si.", "nearest_atoms_Å": ["Au -0.71 0.77 0.77", "V 0.71 -0.77 -0.77", "Si -2.15 2.06 2.06", "Si -0.69 -2.17 -2.17", "Si -2.00 -0.69 -0.69", "Si 0.75 1.97 -0.80", "Si 0.75 -0.80 1.97", "Si 2.17 0.70 -2.18", "Si 2.17 -2.18 0.70", "Si 0.73 -0.74 -3.49", "Si 0.73 -3.49 -0.74", "Si 3.46 -0.74 -0.74"]}, "Bader_charges_and_volumes_in_HSE06": "V +0.98 e and 11.5 Å³; Au -1.27 e and 27.2 Å³", "elastic_dipole_eV": {"HSE06": [7.7, 5.1, 5.1, -0.7, -2.5, -2.5], "DD-r²SCAN": [7.2, 5.0, 5.0, -0.4, -1.9, -1.9], "r²SCAN": [5.3, 5.3, 5.3, 0.9, -0.9, -0.9]}, "relaxation_volume_Å3": {"HSE06": 9.8, "DD-r²SCAN": 9.3, "r²SCAN": 8.7}, "slopes_of_the_formation_energy": {"meV_per_%_of_biaxial_strain": {"(0 0 1), (0 1 0)": {"HSE06": -91, "DD-r²SCAN": -85, "r²SCAN": -67}, "(1 0 0)": {"HSE06": -45, "DD-r²SCAN": -48, "r²SCAN": -67}}, "meV_per_%_of_strain_under_uniaxial_stress": {"[1 1 0], [1 0 1]": {"HSE06": -16, "DD-r²SCAN": -20, "r²SCAN": -22}, "[1 -1 0], [1 0 -1]": {"HSE06": -69, "DD-r²SCAN": -60, "r²SCAN": -41}, "[0 1 1]": {"HSE06": -14, "DD-r²SCAN": -18, "r²SCAN": -41}, "[0 1 -1]": {"HSE06": -28, "DD-r²SCAN": -27, "r²SCAN": -22}}}}, {"charge": -1, "net_spin_μB": 3, "structure_in_HSE06": {"point_group_within_0.04_Å": "3m", "in_words": "One V lies between the sites, with 3 Si at 2.49 Å, 1 Au at 2.60 Å and 6 Si at 2.71 to 2.72 Å. One Au has 4 Si at 2.31 to 2.46 Å and 1 V at 2.60 Å, and lies 0.22 Å from a site of Si, which in the perfect crystal has 4 neighbours at a mean 2.35 Å. The largest moments, in μB, are 2.27 on V.", "nearest_atoms_Å": ["V -0.75 -0.75 0.75", "Au 0.75 0.75 -0.75", "Si 2.09 2.09 -2.09", "Si -0.76 -0.76 -1.97", "Si 1.97 -0.76 0.76", "Si -0.76 1.97 0.76", "Si -2.17 -2.17 -0.73", "Si 0.73 -2.17 2.17", "Si -2.17 0.73 2.17", "Si -3.46 -0.73 0.73", "Si -0.73 -0.73 3.46", "Si -0.73 -3.46 0.73"]}, "Bader_charges_and_volumes_in_HSE06": "V +0.94 e and 11.6 Å³; Au -1.25 e and 27.2 Å³", "elastic_dipole_eV": {"HSE06": [5.7, 5.7, 5.7, -2.3, -2.3, 2.3], "DD-r²SCAN": [5.4, 5.4, 5.4, -2.4, -2.4, 2.4], "r²SCAN": [4.9, 4.9, 4.9, -2.5, -2.5, 2.5]}, "relaxation_volume_Å3": {"HSE06": 9.4, "DD-r²SCAN": 8.8, "r²SCAN": 8.0}, "relaxation_volume_with_the_Fermi_level_at_the_conduction_band_Å3": {"HSE06": 12.2, "DD-r²SCAN": 11.5, "r²SCAN": 10.9}, "slopes_of_the_formation_energy": {"meV_per_%_of_biaxial_strain": {"(0 0 1), (0 1 0), (1 0 0)": {"HSE06": -72, "DD-r²SCAN": -69, "r²SCAN": -62}}, "meV_per_%_of_strain_under_uniaxial_stress": {"[1 1 0], [1 0 -1], [0 1 -1]": {"HSE06": -58, "DD-r²SCAN": -58, "r²SCAN": -55}, "[1 -1 0], [0 1 1], [1 0 1]": {"HSE06": -9, "DD-r²SCAN": -7, "r²SCAN": -2}}}}], "levels": [{"transition": "(+1/0)", "above_the_valence_band_eV": {"HSE06": 0.3, "DD-r²SCAN": 0.28, "r²SCAN": 0.08}, "growth_of_its_distance_from_the_valence_band_meV_per_GPa": {"HSE06": -5, "DD-r²SCAN": -5, "r²SCAN": -5}, "growth_of_its_distance_from_the_conduction_band_meV_per_GPa": {"HSE06": -13, "DD-r²SCAN": -12, "r²SCAN": -13}}, {"transition": "(0/-1)", "above_the_valence_band_eV": {"HSE06": 0.73, "DD-r²SCAN": 0.72, "r²SCAN": 0.59}, "growth_of_its_distance_from_the_valence_band_meV_per_GPa": {"HSE06": -3, "DD-r²SCAN": -3, "r²SCAN": -4}, "growth_of_its_distance_from_the_conduction_band_meV_per_GPa": {"HSE06": -15, "DD-r²SCAN": -14, "r²SCAN": -13}}], "agreement_of_the_methods": "Each of the defect's volumes and slopes has 3 methods. Of the 22 that aren't close to zero, they agree on every sign, and their range is a median 15% of the largest size. They agree on the order of the charges' volumes.", "series_in_HSE06": {"hydrostatic_pressure": {"volume_change_%": [-1.5, 0.0, 1.5], "pressure_GPa": [1.52, 0.0, -1.42], "band_gap_eV": [1.109, 1.136, 1.162], "charge_+1": {"change_in_formation_energy_meV": [99, 0, -96], "the_same_at_the_conduction_band_meV": [72, 0, -70], "mean_distance_from_V_to_its_4_nearest_Si_Å": [2.442, 2.451, 2.46], "mean_distance_from_Au_to_its_4_nearest_Si_Å": [2.418, 2.428, 2.439]}, "charge_0": {"change_in_formation_energy_meV": [91, 0, -89], "mean_distance_from_V_to_its_4_nearest_Si_Å": [2.527, 2.539, 2.55], "mean_distance_from_Au_to_its_4_nearest_Si_Å": [2.409, 2.418, 2.428]}, "charge_-1": {"change_in_formation_energy_meV": [87, 0, -85], "mean_distance_from_V_to_its_9_nearest_Si_Å": [2.628, 2.642, 2.655], "mean_distance_from_Au_to_its_4_nearest_Si_Å": [2.413, 2.422, 2.431]}, "(+1/0)_above_the_valence_band_eV": [0.29, 0.298, 0.305], "(0/-1)_above_the_valence_band_eV": [0.725, 0.73, 0.733]}, "biaxial_strain_on_(0 0 1)_unless_another_is_named": {"strain_%": [-2.0, -1.0, 0.0, 1.0, 2.0], "stress_GPa": [-3.92, -1.9, 0.0, 1.8, 3.49], "volume_change_per_unit_strain": 1.26, "band_gap_eV": [0.89, 1.015, 1.136, 0.965, 0.799], "rise_of_the_valence_top_beyond_its_mean_slope_meV": [97, 46, 0, 86, 169], "what_spin–orbit_coupling_would_add_to_that_rise_meV": [0, 0, 0, -14, -16], "charge_+1": {"plane": ["(1 0 0)", "(1 0 0)", null, "(0 0 1)", "(0 0 1)"], "change_in_formation_energy_meV": [38, 24, 0, -45, -91], "the_same_at_the_conduction_band_meV": [-208, -97, 0, -216, -428], "mean_distance_from_V_to_its_4_nearest_Si_Å": [2.429, 2.44, 2.451, 2.457, 2.464], "mean_distance_from_Au_to_its_4_nearest_Si_Å": [2.412, 2.42, 2.428, 2.438, 2.447]}, "charge_0": {"plane": ["(1 0 0)", "(1 0 0)", null, "(0 0 1)", "(0 0 1)"], "change_in_formation_energy_meV": [71, 40, 0, -98, -208], "mean_distance_from_V_to_its_4_nearest_Si_Å": [2.541, 2.54, 2.539, 2.555, 2.571], "mean_distance_from_Au_to_its_4_nearest_Si_Å": [2.407, 2.412, 2.418, 2.426, 2.434]}, "charge_-1": {"change_in_formation_energy_meV": [35, 23, 0, -161, -325], "mean_distance_from_V_to_its_9_nearest_Si_Å": [2.62, 2.631, 2.642, 2.653, 2.665], "mean_distance_from_Au_to_its_4_nearest_Si_Å": [2.408, 2.415, 2.422, 2.43, 2.439]}, "(+1/0)_above_the_valence_band_eV": [0.331, 0.315, 0.298, 0.245, 0.181], "(0/-1)_above_the_valence_band_eV": [0.693, 0.712, 0.73, 0.666, 0.613]}, "uniaxial_stress_along_[1 1 0]_unless_another_is_named": {"strain_%": [-1.0, 0.0, 1.0], "stress_GPa": [-1.76, 0.0, 1.7], "volume_change_per_unit_strain": 0.59, "band_gap_eV": [1.027, 1.136, 1.048], "rise_of_the_valence_top_beyond_its_mean_slope_meV": [74, 0, 40], "what_spin–orbit_coupling_would_add_to_that_rise_meV": [-13, 0, -5], "charge_+1": {"direction": ["[0 1 1]", null, "[1 1 0]"], "change_in_formation_energy_meV": [63, 0, -25], "the_same_at_the_conduction_band_meV": [-46, 0, -113], "mean_distance_from_V_to_its_4_nearest_Si_Å": [2.444, 2.451, 2.454], "mean_distance_from_Au_to_its_4_nearest_Si_Å": [2.425, 2.428, 2.433]}, "charge_0": {"direction": ["[0 1 1]", null, "[1 -1 0]"], "change_in_formation_energy_meV": [10, 0, -72], "mean_distance_from_V_to_its_4_nearest_Si_Å": [2.542, 2.539, 2.544], "mean_distance_from_Au_to_its_4_nearest_Si_Å": [2.415, 2.418, 2.424]}, "charge_-1": {"direction": ["[1 -1 0]", null, "[1 1 0]"], "change_in_formation_energy_meV": [-68, 0, -99], "mean_distance_from_V_to_its_9_nearest_Si_Å": [2.636, 2.642, 2.646], "mean_distance_from_Au_to_its_4_nearest_Si_Å": [2.42, 2.422, 2.427]}, "(+1/0)_above_the_valence_band_eV": [0.245, 0.298, 0.251], "(0/-1)_above_the_valence_band_eV": [0.652, 0.73, 0.703]}}, "run_times": ["r²SCAN relaxation and search for lower states of the perfect supercell, in the DFT code (256 atoms): 158 s on 16 vCPUs (AMD EPYC).", "r²SCAN relaxation, in the DFT code, 4 runs (257 atoms): 380 to 806 s each on 8 vCPUs (AMD EPYC 9755).", "HSE06 relaxation and search for lower states of the perfect supercell, in the DFT code (256 atoms): 30 s on one H200.", "HSE06 relaxation, in the DFT code, 4 runs (257 atoms): 24 to 48 s each on one H100.", "HSE06 relaxation and search for lower states, in the DFT code, 3 runs (257 atoms): 46 to 52 s each on one H100.", "HSE06 relaxations and searches for lower states under strain of the perfect supercell, in the DFT code, 2 runs (256 atoms): 59 to 105 s each on one H100.", "HSE06 relaxations and searches for lower states under strain of the perfect supercell, in the DFT code, 4 runs (256 atoms): 61 to 110 s each on one H200.", "HSE06 relaxations and searches for lower states under strain, in the DFT code, 3 runs (257 atoms): 315 to 363 s each on one H100.", "DD-r²SCAN relaxation and search for lower states of the perfect supercell, in the DFT code (256 atoms): 47 s on one H200.", "DD-r²SCAN relaxation and search for lower states, in the DFT code, 3 runs (257 atoms): 65 to 79 s each on one H100.", "r²SCAN relaxation and search for lower states, in the DFT code, 3 runs (257 atoms): 460 to 541 s each on 16 vCPUs (Intel Xeon 6975P-C)."]}